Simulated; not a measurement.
{"property": "local vibrational modes of a defect", "host": "monoclinic ZrO₂", "formula": "ZrO2", "defect": "C on a site of O paired with Mg on a site of Zr", "symbol": "C_O–Mg_Zr", "charge": "+4", "space_group_of_the_host": "P2_1/c", "series": ["Local modes of C on a site of O paired with another defect, in monoclinic ZrO₂", "Local modes of C_O–Mg_Zr in monoclinic ZrO₂, by charge", "Local modes of C_O–Mg_Zr(+4) across hosts"], "method": "Every value is calculated by DFT, and not measured, in the plane-wave PAW program VASP 6.6.1, and is in the meta-GGA r²SCAN unless it's under another method's name. The cell has 72 sites, on the lattice of r²SCAN in our DFT code, with one mean-value k-point, a cutoff of 500 eV and the PAW files C_GW_new, Mg, O_GW_new and Zr_sv_GW. Its charge has a uniform background, and its forces no correction for that. Each run began with a rough one in PBEsol, from neutral atoms, whose mismatch in charge can set off a BRMIX warning there. The form and spin that it starts from were the lowest at this charge in HSE06, in a search of many sites, shapes and spins in our DFT code, on an earlier build, in which this charge is stable for some Fermi levels. That leaves out states whose carrier spreads into the host's bands. Such a search misses a lower form in about 4% of cases. r²SCAN relaxed that start, and moved the light atom (C#1) by ±0.02 Å along three axes. The other force constants began as the perfect supercell's in r²SCAN, with guessed springs for new bonds. Those that a local mode needs were then calculated, by further moves along it, until at least 95% of it lay along calculated moves. That analysis is by our own code. To compare methods, the screened hybrid HSE06 and the GGAs PBEsol and RPBE were each set to relax the defect in that cell, and to move it there along the highest of those modes, up to three (only the highest of a degenerate set), allowing for a small change in their shape. All keep that one lattice. Each method's own would change its values. There is no dispersion term, spin–orbit coupling, temperature or zero-point expansion of the lattice.", "lab_check": "For modes of heavier atoms, r²SCAN passed a check against 45 measured lines in semiconductors, with none in an oxide. It found no mode for one. Its harmonic values of the rest were 2.0% off on average and 9% at worst, and its changes between defects in one host were 8% off, with the right sign in 269 of the 270 that were over 3%. HSE06 was about 2% off, and PBEsol and RPBE 3 to 4% too low. Over both H and heavier atoms, 45 isotope shifts were 4.6% off. Most of the measured lines were read in abstracts, reviews and tables, and no mode in a gap of the host's bands was among them.", "known_error": "In 95 defects in oxides, nitrides and other crystals with wide gaps, a cell of about twice this size changed local modes by 0.5% on average and 2.6% at most, but for one that relaxed otherwise. A 2×2×2 k-mesh changed those of about 120 defects by 0.2% on average and 3% at most. Harder PAW files at 950 eV changed 115 defects' modes by 0.5% on average and 7% at most. Moving every atom changed three defects' by at most 0.2%. A mode near a band's edge can count as local in one cell and not in another, and one can be missed if it's weakly localised, above all in a gap, or if it lies mostly on a displaced neighbour. Under 1,000 cm⁻¹ HSE06's values, which come from its forces, are now and then rough. ", "definitions": "A local mode here lies outside the perfect crystal's phonon bands (over 1% above their top, or in a gap and 2.5% clear of them), and has at least 30% of its kinetic energy on the light atoms and their neighbours. The defect's other atoms may have modes of their own, which are given apart, and only where they were calculated and lie over 2% above the bands. The point group is that of the atoms within about 3 Å of the defect, to 0.05 Å. Modes that it makes degenerate are given as one, at their mean, since the cell's shape and its k-points can split them, and can lower the point group too. Wavenumbers are harmonic unless they're called anharmonic, and are for each element's commonest isotope. Whether a mode shows in infrared absorption or Raman scattering isn't calculated. A light atom's force constants and own wavenumbers are with every other atom held, along its three principal axes, and aren't lines of a spectrum. Its quartiles are those of the wavenumbers among which its kinetic energy along that axis is shared once all atoms move. Inside the host's bands these are rough, since they rest mostly on the perfect crystal's force constants, and are no sharp lines. A small v is a vacancy.", "structure_in_r²SCAN": {"shape": "One C lies between the sites, with 3 O at 1.26 to 1.31 Å, 1 Mg at 2.52 Å and 2 Zr at 2.63 to 2.66 Å. One Mg lies 0.53 Å from a 7-fold site of Zr, with 6 O at 1.94 to 2.38 Å and 1 C at 2.52 Å. A 3-fold site of O is empty, 2.05 Å from the C and 2.53 Å from the Mg. Those two atoms are 2.52 Å apart. Of the host's other atoms, these have drawn apart: O–Zr from 2.26 to 2.97 Å and Zr–O from 2.05 to 2.89 Å.", "point_group": "C1", "atoms_Å": {"C#1": "0.000 0.000 0.000", "O#2": "0.600 -0.791 0.773", "O#3": "0.487 1.129 -0.333", "O#4": "-1.111 -0.383 -0.578", "Mg#5": "2.379 0.738 0.353", "Zr#6": "-1.133 -2.252 0.759", "Zr#7": "-0.771 1.191 -2.255"}, "largest_force_left_eV/Å": 0.007}, "electrons_in_r²SCAN": {"net_spin_μB": 0, "least_gap_within_one_spin_at_the_k_point_eV": 4.26, "energies_of_other_net_spins_above_it_unrelaxed_eV": {"2 μB": 4.37}}, "top_of_the_host's_phonon_bands_in_r²SCAN": "806 cm⁻¹, from the force constants of a perfect cell of 144 sites. Those lack the long-range field of the longest longitudinal optical waves, which may lie higher, or in a gap. Without that field a gap among the optical bands can also close, and a mode in it then isn't listed.", "local_modes": [{"r²SCAN_wavenumber_cm⁻¹": 1613, "degeneracy": 1, "lies": "100% above the host's phonon bands", "shares_of_its_kinetic_energy": {"C#1": 0.72, "O#2": 0.18, "O#3": 0.09}, "moves_for_a_longest_of_1": {"C#1": "-0.16 0.82 -0.56", "O#2": "0.20 -0.27 0.27", "O#3": "-0.10 -0.28 0.09", "O#4": "0.02 -0.04 0.04"}, "changes_of_bonds_with_those_moves": {"C#1–O#2": 1.36, "C#1–O#3": -1.12, "C#1–O#4": -0.16, "C#1–Zr#6": 0.8, "C#1–Zr#7": -0.89}, "isotopes_in_r²SCAN": [{"change": "¹³C in place of ¹²C at C#1", "wavenumber_cm⁻¹": 1568, "shift_cm⁻¹": -45.3}], "by_method_cm⁻¹": {"r²SCAN": 1613, "HSE06": 1665, "PBEsol": 1591, "RPBE": 1574}, "methods'_range_as_%_of_their_mean": 5.7}, {"r²SCAN_wavenumber_cm⁻¹": 1444, "degeneracy": 1, "lies": "79% above the host's phonon bands", "shares_of_its_kinetic_energy": {"C#1": 0.7, "O#3": 0.13, "O#4": 0.09, "O#2": 0.07}, "moves_for_a_longest_of_1": {"C#1": "0.86 0.40 0.32", "O#2": "-0.18 0.12 -0.18", "O#3": "-0.20 -0.31 0.05", "O#4": "-0.26 -0.10 -0.13"}, "changes_of_bonds_with_those_moves": {"C#1–O#2": -0.62, "C#1–O#3": -0.97, "C#1–O#4": 1.3, "C#1–Mg#5": -1.0, "C#1–Zr#6": 0.63, "C#1–Zr#7": 0.34}, "isotopes_in_r²SCAN": [{"change": "¹³C in place of ¹²C at C#1", "wavenumber_cm⁻¹": 1404, "shift_cm⁻¹": -39.3}], "by_method_cm⁻¹": {"r²SCAN": 1444, "HSE06": 1502, "PBEsol": 1422, "RPBE": 1410}, "methods'_range_as_%_of_their_mean": 6.4}, {"r²SCAN_wavenumber_cm⁻¹": 1088, "degeneracy": 1, "lies": "35% above the host's phonon bands", "motion": "It's mostly a motion of other atoms, with under a tenth of its kinetic energy on C#1.", "shares_of_its_kinetic_energy": {"O#4": 0.39, "O#3": 0.29, "O#2": 0.29, "C#1": 0.03}, "moves_for_a_longest_of_1": {"C#1": "0.27 0.04 0.20", "O#2": "0.37 -0.56 0.55", "O#3": "0.29 0.78 -0.26", "O#4": "-0.85 -0.28 -0.44"}, "changes_of_bonds_with_those_moves": {"C#1–O#2": 0.65, "C#1–O#3": 0.78, "C#1–O#4": 1.32, "C#1–Mg#5": -0.32, "C#1–Zr#7": 0.22}, "isotopes_in_r²SCAN": [{"change": "¹³C in place of ¹²C at C#1", "wavenumber_cm⁻¹": 1086, "shift_cm⁻¹": -1.5}], "by_method_cm⁻¹": {"r²SCAN": 1088, "HSE06": 1127, "PBEsol": 1066, "RPBE": 1058}, "methods'_range_as_%_of_their_mean": 6.3}], "light_atoms_in_r²SCAN": [{"atom": "C#1", "neighbours_Å": {"O#2": 1.258, "O#3": 1.274, "O#4": 1.31, "Mg#5": 2.515, "Zr#6": 2.633, "Zr#7": 2.664}, "principal_axes": [{"axis": "0.12 -0.82 0.55", "force_constant_eV/Å²": 85.3, "own_wavenumber_cm⁻¹": 1390, "quartiles_cm⁻¹": [740, 1610, 1610]}, {"axis": "0.87 0.36 0.34", "force_constant_eV/Å²": 67.8, "own_wavenumber_cm⁻¹": 1239, "quartiles_cm⁻¹": [740, 1440, 1440]}, {"axis": "-0.48 0.44 0.76", "force_constant_eV/Å²": 22.6, "own_wavenumber_cm⁻¹": 716, "quartiles_cm⁻¹": [730, 810, 810]}]}], "bonds_by_method_Å": {"mean from C#1 to O#2 and O#3": {"r²SCAN": 1.266, "HSE06": 1.259, "PBEsol": 1.272, "RPBE": 1.276}}, "host_crystal": {"primitive_cell_Å": ["5.1534 0.0000 -0.0098", "0.0000 5.2249 0.0000", "-0.8617 0.0000 5.2606"], "supercell_matrices": {"72 sites": [[-1, 1, 1], [-1, -1, 1], [1, 0, 2]]}}, "run_times": ["r²SCAN relaxation, force constants and local modes, in VASP, in the small cell (72 atoms): 6,415 s on 16 vCPUs (AMD EPYC).", "HSE06 relaxation and displacements, in VASP, in the small cell (72 atoms): 5,139 s on 32 vCPUs (Intel Xeon).", "PBEsol relaxation and displacements, in VASP, in the small cell (72 atoms): 848 s on 16 vCPUs (Intel Xeon).", "RPBE relaxation and displacements, in VASP, in the small cell (72 atoms): 914 s on 16 vCPUs (Intel Xeon).", "r²SCAN single point at another spin, in VASP, in the small cell (72 atoms): 324 s on 16 vCPUs (Intel Xeon)."]}